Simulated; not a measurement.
{"formula": "PdCuIn4", "space_group": "P4/mmm", "property": "orbital make-up of the electronic states", "method": {"name": "r²SCAN, with Löwdin's projections of the states", "program": "our DFT code", "known_error": "In our tests on 61 crystals, our DFT code and VASP agreed within 0.05 eV on a centre and 1 point on a share nine times in ten, but another choice of orbitals often changes a share by 10 to 60% of itself, and typically moves a centre by 0.1 eV, or by 0.3 for an early metal's d and 0.7 for a metal's p."}, "notes": ["Our DFT code projects the states on free atoms' orbitals, made orthogonal by Löwdin's method, and our own script averages over energy, so counts and shares are approximate.", "A shell's centre is the mean energy of the middle 80% of its filled states, over all its element's atoms, and its marks are the means around their 10% and 90% points. Its count includes its share of the bonds, so a formally empty shell has one too.", "Energies are from the Fermi level, and states are counted down to −12 eV, or −17 for In 5s and In 5p. A shell may have gaps between its marks, so its centre is a mean and needn't be a level. Weight in a distant band can pull a mark far out, and the centre too.", "Densities of states are of both spins, and are converged to about 5%, except beside narrow peaks and in dips. Those at the Fermi level are averaged over about 0.1 eV, so beside a steep edge they take in its tail.", "The rest of the states lies in shells that aren't named, such as most elements' outer s, or in no orbital, as between the atoms. Most metals' empty p shells aren't projected on, so their neighbours' counts and shares take in part of that weight.", "These states are calculated without spin–orbit coupling, which would split In 5p."], "structure": {"cell": {"a": 4.486, "c": 6.343}, "sites": [["Pd", "1a", 0, 0, 0], ["Cu", "1d", 0.5, 0.5, 0.5], ["In", "4i", 0, 0.5, 0.2546]], "relaxed_in": "r²SCAN", "starting_structure": "a guess, made by putting other elements into a known structure and scaling its cell"}, "values": {"filled_shells": {"Pd 4d": {"electrons_per_atom": 9.3, "centre_eV": -3.48, "lower_mark_eV": -4.8, "upper_mark_eV": -2.3}, "Cu 3d": {"electrons_per_atom": 9.7, "centre_eV": -3.46, "lower_mark_eV": -4.1, "upper_mark_eV": -2.9}, "In 5s": {"electrons_per_atom": 1.1, "centre_eV": -5.66, "lower_mark_eV": -8.6, "upper_mark_eV": -1.4}, "In 5p": {"electrons_per_atom": 2.0, "centre_eV": -3.27, "lower_mark_eV": -7.4, "upper_mark_eV": -0.6}}, "states_at_the_fermi_level_per_eV_per_atom": 0.34, "mean_states_per_eV_per_atom_in_ranges_from_the_fermi_level": {"−1.5 to 0 eV": 0.4, "−0.3 to 0 eV": 0.35, "0 to 0.3 eV": 0.31, "0 to 1.5 eV": 0.31}, "shares_at_the_fermi_level_percent": {"In 5p": 68, "In 5s": 15, "Pd 4d": 7, "Cu 3d": 4, "the rest": 7}, "states_at_the_fermi_level_per_eV_per_atom_of_its_element": {"Pd 4d": 0.15, "Cu 3d": 0.084, "In 5s": 0.075, "In 5p": 0.35}}, "ground_state": {"method": "r²SCAN", "program": "our DFT code", "energy_above_hull_meV_per_atom": 2, "magnetic_order": "none"}, "notes_on_the_results": {"notes": ["Within 1.5 eV of the Fermi level the density of states, per eV and atom and averaged over about 0.1 eV, is highest (0.49) at the lower end of that range. Within 1.5 eV of the Fermi level it is lowest (0.28) at +1.40 eV."]}, "run_times": {"this_property": ["Our DFT code, r²SCAN single point with density of states (6 atoms, 384 k-points, 2,475-point k-mesh for the density of states): 49 s on 4 vCPUs (Intel Xeon)."]}}